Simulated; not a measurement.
{"reaction": "RhCl3 + Zn(C2H5)2 → Rh(C2H5)Cl2 + Zn(C2H5)Cl", "what": "Exchange of ligands in the gas: Cl on Rh changes places with C2H5 on the Zn of Zn(C2H5)2.", "about": "One reaction of two uncharged molecules in the gas. The first is a precursor for atomic layer or chemical vapour deposition, a fragment of one or the product of its earlier exchanges, and the other a co-reactant, etchant, by-product or radical that it may meet. Such reactions run where doses overlap, and are only analogues of those on a surface. The reaction was listed by rule, so the same pair may react faster in another way, and its molecules may never have been made. Each is taken as a monomer, though some, such as BH3 and many of Al's, dimerise. Formulas show which atoms are joined, and no multiple bonds.", "method": {"program": "PySCF 2.15.1, in Gaussian basis sets with density fitting. Elements beyond Kr have scalar-relativistic core potentials, and lighter ones no relativity.", "search": "The learned potential OrbMol-v2 searched each molecule's shapes, conformers and spins. It sought the path from random guesses with the bonds half made, and by drawing the free molecules together, and followed each saddle down on both sides. Isomers of one complex are taken to interconvert freely.", "structures": "The lowest few forms of each molecule and the lowest path's saddles were relaxed in ωB97X-D3(BJ), in def2-TZVP with def2-SVP on C and H. So were that path's intermediates, and the reactants' complex and the deepest one where the potential binds them by over 34 kJ/mol, in one whole spin. That functional also gave the harmonic vibrations (by finite differences), the dipoles, the Mayer bond orders and the Hirshfeld charges, whose free atoms are spherical, spin-restricted Hartree–Fock ones.", "energies": "Single points on those structures in def2-TZVPD, with no counterpoise correction. ωB97M-V is the main method, and each molecule has the spin that is lowest in it. Open shells are unrestricted, and so is a singlet saddle, pair's complex or molecule with a partly filled d shell, where ωB97X-D3(BJ) finds that lower. Those states were tested for stability only in that functional, from which the others start. The d⁰ molecules of Cr, Ru and Os were tested too, unless a doubt says otherwise, but are taken as open shells only where all four functionals prefer that by 8 kJ/mol or more, since exact exchange favours it. Other singlet molecules are restricted and untested. r²SCAN has no exact exchange, and usually puts barriers too low. Spin–orbit coupling is left out, but for the levels of free O, OH and halogen atoms, which are from separate first-order PBE0 runs in our DFT code.", "CCSD(T)": "On restricted Hartree–Fock orbitals with a frozen core, in def2-TZVPP, plus MP2's change on going to def2-QZVPP. It isn't extrapolated to a complete basis. Transition metals' outer s and p shells, and the d shells of Ga to Br and In to I, are correlated in these valence bases with no counterpoise correction, which overbinds their saddles and complexes (by up to 26 kJ/mol, or 39%, in a few tests in MP2).", "thermal_terms": "Ideal gases at 1 bar, of rigid rotors with unscaled harmonic vibrations, each in one conformer. The entropy of modes under about 100 cm⁻¹ is damped by Grimme's formula. All the methods share these terms.", "rates": "Transition-state theory from the free reactants over each saddle, with Eckart's tunnelling. That is in series with their meeting, as hard spheres 5 Å across, and with the products' parting, by detailed balance with such a meeting (or for a single product, with its falling apart at kT/h). They're forward rates, in the limit of high pressure, with any complex in a steady state. An error of 10 kJ/mol changes one eightfold at 300 °C. The shared entropies' error can be tenfold too, and isn't in the spread."}, "known_errors": ["Against measurements on small molecules, ωB97M-V missed three of our five marks. Its reaction enthalpies are off by 7 kJ/mol on average (8%) in 27 cases with no transition metal, which passed, and by 20 (24%) in 14 with one, which missed. Its 16 rates of abstraction are off threefold on average, which passed. Its 12 other rates are off twentyfold, and their changes between like cases by 106%, which missed. The worst are its only two of transition metals: Ti(NMe2)4 with NH3 is ten million times too slow, for no known reason, and Fe(CO)4 with H2, which changes spin, 20,000 times too fast. Its 20 activation energies are off by 7 kJ/mol (42%), which missed. In that order CCSD(T), which lacks that Ti case, is off by 6%, 16%, elevenfold, eightfold and 21%. Four more cases have no calculated rate. Nearly all the rates are of silanes and germanes, and none is of Mo, W, Ru, Rh or Ir, nor of an exchange between centres, a silylation, an addition to an oxo or a transfer of O.", "In 47 random cases with a rate, most of them small, a separate search from other random starts gave one over ten times higher in 1 (2%), by 300,000 times, and over ten times lower in 2.", "DFT refines only the potential's lowest saddle for a stage, unless that fails. "], "molecules": {"RhCl3": {"spin": "singlet", "other_spins_over_it_kJ_mol": {"triplet": {"ωB97M-V": 8.6, "PW6B95-D3(BJ)": -3.1, "PBE0-D3(BJ)": -10.5, "r²SCAN-D4": -22.6}, "quintet": {"ωB97M-V": 30.4, "PW6B95-D3(BJ)": 22.2, "PBE0-D3(BJ)": 11.1, "r²SCAN-D4": -10.9}}, "reacting_bonds": ["Rh–Cl 2.16 Å, order 1.09"], "charges_e": ["Rh +0.47"], "dipole_D": 2.44, "symmetry_number": 3}, "Zn(C2H5)2": {"spin": "singlet", "reacting_bonds": ["Zn–C 1.96 Å, order 0.97"], "charges_e": ["Zn +0.48"], "dipole_D": 0.13, "symmetry_number": 2}, "Rh(C2H5)Cl2": {"spin": "singlet", "other_spins_over_it_kJ_mol": {"triplet": {"ωB97M-V": 8.9, "PW6B95-D3(BJ)": 8.5, "PBE0-D3(BJ)": 0.8, "r²SCAN-D4": -4.9}}, "reacting_bonds": ["Rh–C 1.96 Å, order 1.03"], "charges_e": ["Rh +0.39"], "dipole_D": 6.08, "symmetry_number": 1}, "Zn(C2H5)Cl": {"spin": "singlet", "reacting_bonds": ["Zn–Cl 2.11 Å, order 1.02"], "charges_e": ["Zn +0.50"], "dipole_D": 2.61, "symmetry_number": 1}}, "reaction_enthalpy_at_298_K_kJ_mol": {"ωB97M-V": -191.5, "PW6B95-D3(BJ)": -190.0, "PBE0-D3(BJ)": -189.1, "r²SCAN-D4": -185.1, "CCSD(T)": -198.5, "range": "13.4 kJ/mol, 7% of their mean size", "signs": "agree"}, "of_which_zero_point_kJ_mol": 3.2, "reaction_entropy_at_298_K_J_mol_K": -12.2, "ωB97M-V_reaction_free_energy_at_1_bar_kJ_mol": {"100 °C": -187.5, "200 °C": -187.2, "300 °C": -186.9, "400 °C": -186.7}, "paths": [{"whole_spin": "singlet", "tries": 160, "path": "The lowest found. A lower one may exist.", "stages": [{"imaginary_mode_cm-1": "74i", "enthalpy_over_the_free_reactants_at_298_K_kJ_mol": {"ωB97M-V": -34.3, "PW6B95-D3(BJ)": -32.0, "PBE0-D3(BJ)": -37.1, "r²SCAN-D4": -37.3, "range": "5.3 kJ/mol, 15% of their mean size", "signs": "agree"}, "of_which_zero_point_kJ_mol": 3.4, "entropy_at_298_K_J_mol_K": -168.8, "parting": ["Rh–Cl 2.19 Å, order 1.06", "Zn–C 1.97 Å, order 0.93"], "forming": ["Rh–C 3.87 Å, order 0.00", "Zn–Cl 4.44 Å, order 0.00"], "other_bonds_between_the_two": ["Rh–C 2.63 Å, order 0.24", "Rh–H 1.84 Å, order 0.18"], "charge_on_the_first_reactants_atoms_e": -0.12, "structure_Å": "Rh 0.00 0.00 0.00; Cl 1.12 0.46 -1.82; Cl 0.59 -2.10 0.18; Cl -1.99 -0.12 -0.90; Zn -2.82 -2.16 2.95; C -3.40 -4.01 2.79; H -3.43 -4.46 3.80; H -2.62 -4.57 2.25; C -4.76 -4.21 2.09; H -5.58 -3.70 2.63; H -4.76 -3.81 1.07; H -5.04 -5.27 2.02; C -2.27 -0.28 3.13; H -2.21 -0.01 4.19; H -3.06 0.35 2.69; C -0.93 0.05 2.46; H -0.07 -0.40 2.96; H -0.75 1.14 2.35; H -1.02 -0.46 1.46"}], "lowest_complexes_found": [{"what": "the products' complex", "enthalpy_over_the_free_reactants_at_298_K_kJ_mol": {"ωB97M-V": -351.3, "PW6B95-D3(BJ)": -343.2, "PBE0-D3(BJ)": -344.8, "r²SCAN-D4": -340.9, "range": "10.4 kJ/mol, 3% of their mean size", "signs": "agree"}, "entropy_at_298_K_J_mol_K": -191.2, "parting": ["Rh–Cl 2.39 Å, order 0.58", "Zn–C 4.21 Å, order 0.00"], "forming": ["Rh–C 1.98 Å, order 1.01", "Zn–Cl 2.33 Å, order 0.49"], "other_bonds_between_the_two": ["Rh–C 2.25 Å, order 0.31", "Rh–H 1.76 Å, order 0.34", "Cl–Zn 2.30 Å, order 0.53"], "charge_on_the_first_reactants_atoms_e": -0.38}]}], "rates": {"°C": [100, 200, 300, 400], "log10_rate_constant_cm3_per_molecule_and_s": {"ωB97M-V": [-10.6, -11.4, -12.0, -12.4], "PW6B95-D3(BJ)": [-10.9, -11.7, -12.2, -12.6], "PBE0-D3(BJ)": [-10.2, -11.1, -11.8, -12.2], "r²SCAN-D4": [-10.2, -11.1, -11.7, -12.2], "range": [0.7, 0.6, 0.5, 0.4]}, "ωB97M-V_log10_chance_per_collision": [-1.0, -1.9, -2.5, -2.9], "ωB97M-V_limited_at_300_°C_by": "a saddle", "ωB97M-V_tunnelling_factor_at_the_highest_saddle": [1.0, 1.0, 1.0, 1.0]}, "doubts": ["Some of these results are doubtful; see the notes after them."], "notes_on_the_results": {"doubts": ["RhCl3 is lower as a triplet in PW6B95-D3(BJ) (3 kJ/mol) and PBE0-D3(BJ) (10 kJ/mol) and r²SCAN-D4 (23 kJ/mol), but every method's values are for the singlet.", "RhCl3 is lower as a quintet in r²SCAN-D4 (11 kJ/mol), but every method's values are for the singlet.", "Rh(C2H5)Cl2 is lower as a triplet in r²SCAN-D4 (5 kJ/mol), but every method's values are for the singlet.", "Its highest saddle lies below the free reactants in electronic energy, where transition-state theory overstates the rate. No barrier was sought on the way into the complex before it.", "At 100 °C and 1 bar a complex's free energy in ωB97M-V is 92 kJ/mol under both the free reactants' and the products'. So once collisions have cooled it the pair can be held there, and the products may come far more slowly than this rate, which counts only free reactants."]}, "run_times": ["search over shapes, conformers and spins, with the learned potential OrbMol-v2, 4 runs (4 to 15 atoms): 19 to 76 s each on 4 vCPUs (AMD EPYC).", "ωB97X-D3(BJ) relaxations and vibrations, and single points in four functionals, in PySCF (4 atoms): 2,170 s on 16 vCPUs (AMD EPYC).", "ωB97X-D3(BJ) relaxations and vibrations, and single points in four functionals, in PySCF, 2 runs (10 to 15 atoms): 303 to 1,702 s each on 8 vCPUs (AMD EPYC, Intel Xeon).", "ωB97X-D3(BJ) relaxations and vibrations, and single points in four functionals, in PySCF (9 atoms): 205 s on 4 vCPUs (AMD EPYC).", "search for a reaction's path, with the learned potential OrbMol-v2, 2 runs (19 atoms): 425 to 493 s each on 16 vCPUs (Intel Xeon).", "ωB97X-D3(BJ) saddle search and vibrations, and single points in four functionals, in PySCF (19 atoms): 1,006 s on 16 vCPUs (AMD EPYC).", "ωB97X-D3(BJ) relaxation of a complex, its vibrations, and single points in four functionals, in PySCF (19 atoms): 1,554 s on 16 vCPUs (AMD EPYC).", "CCSD(T) in a triple-zeta basis, and MP2 in that and a quadruple-zeta one, in PySCF, 2 runs (4 to 9 atoms): 350 to 411 s each on 8 vCPUs (AMD EPYC).", "CCSD(T) in a triple-zeta basis, and MP2 in that and a quadruple-zeta one, in PySCF, 2 runs (10 to 15 atoms): 860 to 1,568 s each on 16 vCPUs (AMD EPYC, Intel Xeon)."]}